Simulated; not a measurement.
{"formula": "VWP4", "space_group": "Cm", "property": "plasma frequency and Fermi velocity", "method": {"name": "r²SCAN", "program": "The DFT code and BoltzTraP2 26.3.1", "known_error": "In our tests on 28 metals, its plasma frequencies missed the measured ones by 13% in the median and were mostly too high, most of all in the magnets Fe and FeSn, at 1.7 and 2.6 times the measured."}, "notes": ["BoltzTraP2 interpolated the bands from 663 irreducible k-points. The sums over the Fermi surface are at 300 K, without spin–orbit coupling. The plasma frequency is Drude's, unscreened. All electrons are taken to have one mean free path λ, which isn't calculated. Correlations that make electrons heavier are left out.", "These are the figures of the magnetic order that is given, and can change much with that order."], "caution": "The crystal's structure or ground state is in some doubt; see the notes after the results.", "values": {"plasma_frequency_eV": 2.7, "rms_fermi_velocity_1e5_m_per_s": 3.56, "resistivity_times_mean_free_path_1e-16_ohm_m2": 26.2, "lowest_plasma_frequency_eV": 1.92, "highest_plasma_frequency_eV": 3.67, "resistivity_times_mean_free_path_along_best_axis_1e-16_ohm_m2": 15.9, "resistivity_times_mean_free_path_along_worst_axis_1e-16_ohm_m2": 45.4, "spin_polarisation_of_current_percent": -5}, "structure": {"cell": {"a": 8.482, "b": 3.166, "c": 7.292, "beta": 119.2}, "sites": [["V", "2a", 0, 0, 0], ["W", "2a", 0.3172, 0, 0.4045], ["P", "2a", 0.0211, 0, 0.6812], ["P", "2a", 0.302, 0, 0.7369], ["P", "2a", 0.5572, 0, 0.2954], ["P", "2a", 0.7567, 0, 0.101]], "relaxed_in": "r²SCAN", "starting_structure": "a guess, made by putting other elements into another crystal's structure, and relaxing or resizing it with learned potentials"}, "ground_state": {"method": "r²SCAN", "program": "dft", "energy_above_hull_meV_per_atom": 10, "magnetic_order": "ferromagnetic"}, "notes_on_the_results": {"notes": ["The plasma frequency is 3.67 eV at 7° from the normal to the ab plane, 2.18 along b and 1.92 at 7° from a, with a root mean square of 2.70.", "The resistivity times λ is 15.9 × 10⁻¹⁶ Ω m² at 11° from the normal to the ab plane, 34.2 along b and 45.4 at 11° from a, with a harmonic mean of 26.2.", "The mean plasma frequency is 1.86 eV for the majority spin and 1.95 eV for the minority spin, which add in squares. In these sums the two spins have 0.17 and 0.15 states per eV and atom, with root-mean-square velocities of 3.38 and 3.75 × 10⁵ m/s. With one relaxation time, the current's spin polarisation is 5%, in favour of the minority spin.", "The remaining notes are on the crystal's structure and ground state.", "DFT often gives a metal weak moments that the real one lacks, so this one's may not be real."]}, "run_times": {"this_property": ["r²SCAN single point with band energies, 3 runs (6 atoms, 1,280 k-points, spin-polarised): from 21 s (bands at 248 k-points) to 29 s (bands at 663 k-points) on 16 vCPUs (AMD EPYC), summing to 76 s.", "BoltzTraP2, band interpolation and Boltzmann transport, 2 runs (6 atoms, 5 bands): 6 s (248 irreducible k-points) and 7 s (663 irreducible k-points) on 4 vCPUs (AMD EPYC).", "Together these used 21 vCPU-minutes."]}}